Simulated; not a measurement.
{"series": "Tensile strength of the (10-11)[1-210] symmetric tilt boundary of Ti (hcp) with guests, at 3.2 atoms per nm²", "what_changes": "the guest", "about": "These values are gathered from the members' own records, and the series may have further members that aren't given here. A pair of members is compared in the methods that have both. The methods disagree on it if two put it in opposite orders, each by more than any stated margin, and it's otherwise too close to tell if one is within that margin. Signs are counted likewise. A percentage is null where the mean size is within the margin. Agreement between methods doesn't show that they're right.", "quantities": [{"quantity": "the ideal tensile strength, in GPa", "methods_and_checks": ["Plane-wave PAW DFT in VASP 6.6.1 (our patched build, which its runs name), at 0 K, without vibrations or spin–orbit coupling. A periodic bicrystal is stretched along its boundaries' normal, with its width held at the bulk's and no shear strain, and its atoms are relaxed at each step. The strength is the highest normal stress on that path. r²SCAN, PBEsol and RPBE each have a path of their own, on their own lattice and with their own random shaking. The cell is too small for a crack or a dislocation to start locally, so this is an ideal strength, far above a real one. In our tests, other shaking and a finer k-mesh changed 15 strengths of six boundaries by a median 2%, but one by over 10% (Cu with Bi), and moved Cu's stresses before the peak by up to 9% of its strength, and Al's by about 5%. Merely rerunning an Ir boundary that rearranges changed its strength by up to 12%. Doubling the cell's narrow side lowered the strength of Mo's Σ5 (310) by 11%, and made the Σ3 (111) of Mo and W give way sooner too, but didn't change that of NiAl's Σ5 (310). A second code, our DFT code, with the unstretched cell's height and shear relaxed, gave seven r²SCAN strengths from 5% lower to 0.5% higher. This sort passed its lab check, of the sign of a guest's effect in metals, but with no margin. By the median of two or three boundaries, r²SCAN had the right sign for 36 of 37 pairs of guest and metal that mechanical tests find embrittled, and for 4 of 6 that they find strengthened. Three of those six changes are within 2% of zero, and it wrongly has Th weaken Ir by about 30%. Two more pairs had too few values. Most of the measurements are loose, and the strengths' sizes are unchecked."], "members": [{"member": "O as an interstitial", "note": "In r²SCAN and RPBE, the boundary with O gave way in part before its highest stress, so that is a rearranged structure's, and may depend much on the steps and the shaking. In r²SCAN, the boundary with O didn't converge from its second start of the spins. In r²SCAN, PBEsol and RPBE, the clean boundary gave way in part before its highest stress, so that is a rearranged structure's, and may depend much on the steps and the shaking. In r²SCAN, the clean boundary didn't converge from its second start of the spins.", "r²SCAN": 20.4, "PBEsol": 20.5, "RPBE": 17.3}, {"member": "Cd in place of Ti", "note": "In r²SCAN, the boundary with Cd didn't converge from its second start of the spins. In r²SCAN, PBEsol and RPBE, the clean boundary gave way in part before its highest stress, so that is a rearranged structure's, and may depend much on the steps and the shaking.", "r²SCAN": 18.2, "PBEsol": 17.8, "RPBE": 14.9}], "agreement": {"margin": 1.0, "all methods": {"on_each_member's_sign": {"agree": 2, "disagree": 0}, "on_each_pair's_order": {"agree": 1, "disagree": 0}}, "PBEsol against r²SCAN": {"on_each_member's_sign": {"agree": 2, "disagree": 0}, "on_each_pair's_order": {"agree": 1, "disagree": 0}, "mean_difference": -0.15, "mean_absolute_difference_as_percent_of_the_mean_size": 1.3, "mean_absolute_difference_in_changes_between_members_as_percent_of_their_mean_size": 22.7}, "RPBE against r²SCAN": {"on_each_member's_sign": {"agree": 2, "disagree": 0}, "on_each_pair's_order": {"agree": 1, "disagree": 0}, "mean_difference": -3.2, "mean_absolute_difference_as_percent_of_the_mean_size": 16.6, "mean_absolute_difference_in_changes_between_members_as_percent_of_their_mean_size": 9.1}}}, {"quantity": "its change from that of the clean boundary, in per cent", "methods_and_checks": ["Plane-wave PAW DFT in VASP 6.6.1 (our patched build, which its runs name), at 0 K, without vibrations or spin–orbit coupling. A periodic bicrystal is stretched along its boundaries' normal, with its width held at the bulk's and no shear strain, and its atoms are relaxed at each step. The strength is the highest normal stress on that path. r²SCAN, PBEsol and RPBE each have a path of their own, on their own lattice and with their own random shaking. The cell is too small for a crack or a dislocation to start locally, so this is an ideal strength, far above a real one. In our tests, other shaking and a finer k-mesh changed 15 strengths of six boundaries by a median 2%, but one by over 10% (Cu with Bi), and moved Cu's stresses before the peak by up to 9% of its strength, and Al's by about 5%. Merely rerunning an Ir boundary that rearranges changed its strength by up to 12%. Doubling the cell's narrow side lowered the strength of Mo's Σ5 (310) by 11%, and made the Σ3 (111) of Mo and W give way sooner too, but didn't change that of NiAl's Σ5 (310). A second code, our DFT code, with the unstretched cell's height and shear relaxed, gave seven r²SCAN strengths from 5% lower to 0.5% higher. This sort passed its lab check, of the sign of a guest's effect in metals, but with no margin. By the median of two or three boundaries, r²SCAN had the right sign for 36 of 37 pairs of guest and metal that mechanical tests find embrittled, and for 4 of 6 that they find strengthened. Three of those six changes are within 2% of zero, and it wrongly has Th weaken Ir by about 30%. Two more pairs had too few values. Most of the measurements are loose, and the strengths' sizes are unchecked."], "members": [{"member": "O as an interstitial", "note": "In r²SCAN and RPBE, the boundary with O gave way in part before its highest stress, so that is a rearranged structure's, and may depend much on the steps and the shaking. In r²SCAN, the boundary with O didn't converge from its second start of the spins. In r²SCAN, PBEsol and RPBE, the clean boundary gave way in part before its highest stress, so that is a rearranged structure's, and may depend much on the steps and the shaking. In r²SCAN, the clean boundary didn't converge from its second start of the spins.", "r²SCAN": 1.4, "PBEsol": 4.0, "RPBE": 2.9}, {"member": "Cd in place of Ti", "note": "In r²SCAN, the boundary with Cd didn't converge from its second start of the spins. In r²SCAN, PBEsol and RPBE, the clean boundary gave way in part before its highest stress, so that is a rearranged structure's, and may depend much on the steps and the shaking.", "r²SCAN": -8.1, "PBEsol": -15.6, "RPBE": -10.5}], "agreement": {"margin": 10.0, "all methods": {"on_each_member's_sign": {"agree": 0, "disagree": 0, "too_close_to_tell": 2}, "on_each_pair's_order": {"agree": 0, "disagree": 0, "too_close_to_tell": 1}}, "PBEsol against r²SCAN": {"on_each_member's_sign": {"agree": 0, "disagree": 0, "too_close_to_tell": 2}, "on_each_pair's_order": {"agree": 0, "disagree": 0, "too_close_to_tell": 1}, "mean_difference": -2.45, "mean_absolute_difference_as_percent_of_the_mean_size": null, "mean_absolute_difference_in_changes_between_members_as_percent_of_their_mean_size": null}, "RPBE against r²SCAN": {"on_each_member's_sign": {"agree": 0, "disagree": 0, "too_close_to_tell": 2}, "on_each_pair's_order": {"agree": 0, "disagree": 0, "too_close_to_tell": 1}, "mean_difference": -0.45, "mean_absolute_difference_as_percent_of_the_mean_size": null, "mean_absolute_difference_in_changes_between_members_as_percent_of_their_mean_size": null}}}]}